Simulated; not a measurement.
{"formula": "Sc3AuGa5", "space_group": "P-62m", "property": "orbital make-up of the electronic states", "method": {"name": "r²SCAN, with Löwdin's projections of the states", "program": "our DFT code", "known_error": "In our tests on 61 crystals, our DFT code and VASP agreed within 0.05 eV on a centre and 1 point on a share nine times in ten, but another choice of orbitals often changes a share by 10 to 60% of itself, and typically moves a centre by 0.1 eV, or by 0.3 for an early metal's d and 0.7 for a metal's p."}, "notes": ["Our DFT code projects the states on free atoms' orbitals, made orthogonal by Löwdin's method, and our own script averages over energy, so counts and shares are approximate.", "A shell's centre is the mean energy of the middle 80% of its filled states, over all its element's atoms, and its marks are the means around their 10% and 90% points. Its count includes its share of the bonds, so a formally empty shell has one too.", "Energies are from the Fermi level, and states are counted down to −12 eV, or −17 for Sc 3d, Ga 4s and Ga 4p. A shell may have gaps between its marks, so its centre is a mean and needn't be a level. Weight in a distant band can pull a mark far out, and the centre too.", "Densities of states are of both spins, and are converged to about 5%, except beside narrow peaks and in dips. Those at the Fermi level are averaged over about 0.1 eV, so beside a steep edge they take in its tail.", "The rest of the states lies in shells that aren't named, such as most elements' outer s, or in no orbital, as between the atoms. Most metals' empty p shells aren't projected on, so their neighbours' counts and shares take in part of that weight.", "The d shell of Sc is wide enough to take in part of the neighbours' states, so its weight in the filled states and at the Fermi level can be too high.", "These states are calculated without spin–orbit coupling, which would split Au 5d."], "structure": {"cell": {"a": 6.688, "c": 4.119}, "sites": [["Sc", "3f", 0.4234, 0, 0], ["Au", "1a", 0, 0, 0], ["Ga", "2d", "1/3", "2/3", 0.5], ["Ga", "3g", 0.7459, 0, 0.5]], "relaxed_in": "r²SCAN", "starting_structure": "a guess, made by putting other elements into another crystal's structure, and relaxing or resizing it with learned potentials"}, "values": {"filled_shells": {"Sc 3d": {"electrons_per_atom": 1.9, "centre_eV": -2.23, "lower_mark_eV": -6.5, "upper_mark_eV": -0.4}, "Au 5d": {"electrons_per_atom": 9.4, "centre_eV": -6.24, "lower_mark_eV": -7.2, "upper_mark_eV": -4.9}, "Ga 4s": {"electrons_per_atom": 1.0, "centre_eV": -7.54, "lower_mark_eV": -10.3, "upper_mark_eV": -3.4}, "Ga 4p": {"electrons_per_atom": 2.5, "centre_eV": -3.7, "lower_mark_eV": -8.3, "upper_mark_eV": -1.3}}, "states_at_the_fermi_level_per_eV_per_atom": 0.33, "mean_states_per_eV_per_atom_in_ranges_from_the_fermi_level": {"−1.5 to 0 eV": 0.3, "−0.3 to 0 eV": 0.29, "0 to 0.3 eV": 0.45, "0 to 1.5 eV": 0.67}, "shares_at_the_fermi_level_percent": {"Sc 3d": 65, "Ga 4p": 23, "Ga 4s": 4, "Au 5d": 3, "the rest": 5}, "states_at_the_fermi_level_per_eV_per_atom_of_its_element": {"Sc 3d": 0.64, "Au 5d": 0.09, "Ga 4s": 0.026, "Ga 4p": 0.14}}, "ground_state": {"method": "r²SCAN", "program": "our DFT code", "energy_above_hull_meV_per_atom": 7, "magnetic_order": "none"}, "notes_on_the_results": {"notes": ["Within 1.5 eV of the Fermi level the density of states, per eV and atom and averaged over about 0.1 eV, is highest (1.12) at +0.80 eV. Within 1.5 eV of the Fermi level it is lowest (0.13) at −0.60 eV."]}, "run_times": {"this_property": ["Our DFT code, r²SCAN single point with density of states (9 atoms, 324 k-points, 2,304-point k-mesh for the density of states): 22 s on 16 vCPUs (AMD EPYC)."]}}